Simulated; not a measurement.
{"reaction": "Ru(C6H6)(chd) + Cl → Ru(cyclo[CH2CHCHCHCHCH])(C6H6) + HCl", "what": "Abstraction in the gas: Cl takes H from C.", "abbreviations": {"chd": "1,3-cyclohexadiene, C6H8", "C6H6": "benzene, C6H6"}, "about": "One reaction of two uncharged molecules in the gas. The first is a precursor for atomic layer or chemical vapour deposition, a fragment of one or the product of its earlier exchanges, and the other a co-reactant, etchant, by-product or radical that it may meet. Such reactions run where doses overlap, and are only analogues of those on a surface. The reaction was listed by rule, so the same pair may react faster in another way, and its molecules may never have been made. Each is taken as a monomer, though some, such as BH3 and many of Al's, dimerise. Formulas show which atoms are joined, and no multiple bonds.", "method": {"program": "PySCF 2.15.1, in Gaussian basis sets with density fitting. Elements beyond Kr have scalar-relativistic core potentials, and lighter ones no relativity.", "search": "The learned potential OrbMol-v2 searched each molecule's shapes, conformers and spins. It sought the path from random guesses with the bonds half made, and by drawing the free molecules together, and followed each saddle down on both sides. Isomers of one complex are taken to interconvert freely.", "structures": "The lowest few forms of each molecule and the lowest path's saddles were relaxed in ωB97X-D3(BJ), in def2-TZVP with def2-SVP on C and H. So were that path's intermediates, and the reactants' complex and the deepest one where the potential binds them by over 34 kJ/mol, in one whole spin. That functional also gave the harmonic vibrations (by finite differences), the dipoles, the Mayer bond orders and the Hirshfeld charges, whose free atoms are spherical, spin-restricted Hartree–Fock ones.", "energies": "Single points on those structures in def2-TZVPD, with no counterpoise correction. ωB97M-V is the main method, and each molecule has the spin that is lowest in it. Open shells are unrestricted, and so is a singlet saddle, pair's complex or molecule with a partly filled d shell, where ωB97X-D3(BJ) finds that lower. Those states were tested for stability only in that functional, from which the others start. The d⁰ molecules of Cr, Ru and Os were tested too, unless a doubt says otherwise, but are taken as open shells only where all four functionals prefer that by 8 kJ/mol or more, since exact exchange favours it. Other singlet molecules are restricted and untested. r²SCAN has no exact exchange, and usually puts barriers too low. Spin–orbit coupling is left out, but for the levels of free O, OH and halogen atoms, which are from separate first-order PBE0 runs in our DFT code.", "thermal_terms": "Ideal gases at 1 bar, of rigid rotors with unscaled harmonic vibrations, each in one conformer. The entropy of modes under about 100 cm⁻¹ is damped by Grimme's formula. All the methods share these terms.", "rates": "Transition-state theory from the free reactants over each saddle, with Eckart's tunnelling. That is in series with their meeting, as hard spheres 5 Å across, and with the products' parting, by detailed balance with such a meeting (or for a single product, with its falling apart at kT/h). They're forward rates, in the limit of high pressure, with any complex in a steady state. An error of 10 kJ/mol changes one eightfold at 300 °C. The shared entropies' error can be tenfold too, and isn't in the spread."}, "known_errors": ["Against measurements on small molecules, ωB97M-V missed three of our five marks. Its reaction enthalpies are off by 7 kJ/mol on average (8%) in 27 cases with no transition metal, which passed, and by 20 (24%) in 14 with one, which missed. Its 16 rates of abstraction are off threefold on average, which passed. Its 12 other rates are off twentyfold, and their changes between like cases by 106%, which missed. The worst are its only two of transition metals: Ti(NMe2)4 with NH3 is ten million times too slow, for no known reason, and Fe(CO)4 with H2, which changes spin, 20,000 times too fast. Its 20 activation energies are off by 7 kJ/mol (42%), which missed. In that order CCSD(T), which lacks that Ti case, is off by 6%, 16%, elevenfold, eightfold and 21%. Four more cases have no calculated rate. Nearly all the rates are of silanes and germanes, and none is of Mo, W, Ru, Rh or Ir, nor of an exchange between centres, a silylation, an addition to an oxo or a transfer of O.", "In 47 random cases with a rate, most of them small, a separate search from other random starts gave one over ten times higher in 1 (2%), by 300,000 times, and over ten times lower in 2.", "DFT refines only the potential's lowest saddle for a stage, unless that fails. "], "molecules": {"Ru(C6H6)(chd)": {"spin": "singlet", "reacting_bonds": ["C–H 1.10 Å, order 0.94"], "charges_e": ["Ru +0.32", "C -0.08"], "dipole_D": 2.07, "symmetry_number": 1}, "Cl": {"spin": "doublet", "dipole_D": 0.0, "symmetry_number": 1}, "Ru(cyclo[CH2CHCHCHCHCH])(C6H6)": {"spin": "doublet", "charges_e": ["Ru +0.29"], "dipole_D": 1.59, "symmetry_number": 1}, "HCl": {"spin": "singlet", "reacting_bonds": ["Cl–H 1.28 Å, order 0.99"], "charges_e": ["Cl -0.13"], "dipole_D": 1.26, "symmetry_number": 1}}, "reaction_enthalpy_at_298_K_kJ_mol": {"ωB97M-V": -78.3, "PW6B95-D3(BJ)": -82.1, "PBE0-D3(BJ)": -75.3, "r²SCAN-D4": -84.1, "range": "8.8 kJ/mol, 11% of their mean size", "signs": "agree"}, "of_which_zero_point_kJ_mol": -18.5, "reaction_entropy_at_298_K_J_mol_K": 28.2, "ωB97M-V_reaction_free_energy_at_1_bar_kJ_mol": {"100 °C": -88.8, "200 °C": -91.8, "300 °C": -94.8, "400 °C": -97.8}, "paths": [{"whole_spin": "doublet", "tries": 184, "path": "The lowest found. A lower one may exist.", "stages": [{"saddle_between": "the reactants' complex and the products' complex, by descents on the potential, whose saddle is like this one", "imaginary_mode_cm-1": "846i", "enthalpy_over_the_free_reactants_at_298_K_kJ_mol": {"ωB97M-V": -81.6, "PW6B95-D3(BJ)": -95.5, "PBE0-D3(BJ)": -100.0, "r²SCAN-D4": -114.1, "range": "32.5 kJ/mol, 33% of their mean size", "signs": "agree"}, "of_which_zero_point_kJ_mol": -14.9, "entropy_at_298_K_J_mol_K": -130.3, "parting": ["C–H 1.35 Å, order 0.47"], "forming": ["Cl–H 1.60 Å, order 0.48"], "charge_on_the_first_reactants_atoms_e": 0.38, "spin_on_them": 0.83, "structure_Å": "Ru 0.00 0.00 0.00; C 0.45 -0.97 1.84; H 1.38 -0.77 2.38; C -0.70 -0.13 2.00; H -0.67 0.75 2.65; C -1.78 -0.44 1.13; H -2.61 0.27 1.10; C -2.14 -1.91 0.88; H -2.90 -1.97 0.10; H -2.57 -2.37 1.79; C -0.88 -2.61 0.42; H -0.90 -3.71 0.38; H -0.93 -2.58 -0.93; C 0.36 -2.04 0.90; H 1.29 -2.58 0.67; C 0.77 -0.10 -2.09; H 0.92 -1.02 -2.66; C -0.52 0.49 -2.10; H -1.31 0.04 -2.68; C -0.77 1.61 -1.25; H -1.77 2.04 -1.21; C 0.26 2.15 -0.43; H 0.04 2.98 0.24; C 1.54 1.53 -0.41; H 2.32 1.91 0.25; C 1.79 0.41 -1.25; H 2.76 -0.10 -1.20; Cl -1.22 -2.82 -2.49"}], "lowest_complexes_found": [{"what": "the reactants' complex", "enthalpy_over_the_free_reactants_at_298_K_kJ_mol": {"ωB97M-V": -171.9, "PW6B95-D3(BJ)": -169.7, "PBE0-D3(BJ)": -170.7, "r²SCAN-D4": -182.8, "range": "13.1 kJ/mol, 8% of their mean size", "signs": "agree"}, "entropy_at_298_K_J_mol_K": -99.5, "parting": ["C–H 1.10 Å, order 0.94"], "forming": ["Cl–H 3.32 Å, order 0.00"], "other_bonds_between_the_two": ["Ru–Cl 2.31 Å, order 0.82"], "charge_on_the_first_reactants_atoms_e": 0.38, "spin_on_them": 0.93}]}], "rates": {"°C": [100, 200, 300, 400], "log10_rate_constant_cm3_per_molecule_and_s": {"ωB97M-V": [-9.4, -9.4, -9.3, -9.3], "PW6B95-D3(BJ)": [-9.4, -9.4, -9.3, -9.3], "PBE0-D3(BJ)": [-9.4, -9.4, -9.3, -9.3], "r²SCAN-D4": [-9.4, -9.4, -9.3, -9.3], "range": [0.0, 0.0, 0.0, 0.0]}, "ωB97M-V_log10_chance_per_collision": [0.0, 0.0, 0.0, 0.0], "ωB97M-V_limited_at_300_°C_by": "the reactants' meeting, so this is only a ceiling, and the need to line up can make the real rate far lower", "ωB97M-V_tunnelling_factor_at_the_highest_saddle": [1.0, 1.0, 1.0, 1.0]}, "doubts": ["Some of these results are doubtful; see the notes after them."], "notes_on_the_results": {"doubts": ["Its highest saddle lies below the free reactants in electronic energy, where transition-state theory overstates the rate. No barrier was sought on the way into the complex before it."]}, "run_times": ["search over shapes, conformers and spins, with the learned potential OrbMol-v2, 2 runs (26 to 27 atoms): 127 to 185 s each on 16 vCPUs (AMD EPYC, Intel Xeon).", "ωB97X-D3(BJ) relaxations and vibrations, and single points in four functionals, in PySCF, 2 runs (26 to 27 atoms): 5,092 to 7,426 s each on 8 vCPUs (AMD EPYC).", "ωB97X-D3(BJ) relaxations and vibrations, and single points in four functionals, in PySCF, 2 runs (1 to 2 atoms): 4 to 8 s each on 4 vCPUs (AMD EPYC).", "search over shapes, conformers and spins, with the learned potential OrbMol-v2 (2 atoms): 10 s on 4 vCPUs (AMD EPYC).", "search for a reaction's path, with the learned potential OrbMol-v2, 2 runs (28 atoms): 1,310 to 1,372 s each on 16 vCPUs (AMD EPYC).", "ωB97X-D3(BJ) saddle search and vibrations, and single points in four functionals, in PySCF (28 atoms): 5,809 s on 16 vCPUs (Intel Xeon).", "ωB97X-D3(BJ) relaxation of a complex, its vibrations, and single points in four functionals, in PySCF (28 atoms): 4,428 s on 16 vCPUs (AMD EPYC)."]}